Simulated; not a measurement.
{"property": "how strain changes a point defect's energies", "host": "4H-SiC", "formula": "SiC", "defect": "O on a site of C paired with a vacancy of C", "symbol": "O_C–v_C", "method": "Plane-wave PAW DFT, in a supercell of 400 sites with one k-point at Γ, Gaussian smearing of 0.01 eV and no symmetry, at 0 K and without vibrations, dispersion or spin–orbit coupling. Each charge starts from its own lowest site, structure and spin, which a search of many sites, rebonded shapes and random moves had found in r²SCAN and HSE06, without strain and with an older build. HSE06 relaxed the atoms to 0.005 eV/Å without strain, and to 0.01 at each strain of the series. DD-r²SCAN and r²SCAN each moved the atoms again, without strain. Each method has its own lattice and elastic constants, and its cutoff's middle is 510 eV in HSE06, 570 eV in DD-r²SCAN and 570 eV in r²SCAN. DD-r²SCAN is a dielectric-dependent global hybrid on r²SCAN, whose 15.1% of exact exchange is the inverse of r²SCAN's optical permittivity. G₀W₀ gives only the slope of the host's gap, on r²SCAN's orbitals and lattice and among 6×6×2 k-points. Each relaxed cell was searched for lower electronic states, with an open shell's net spin held. A strained one starts from the unstrained structure and magnetic order, so another form may come lower under strain. Dipoles come from the stress less the perfect supercell's, averaged over the defect's own symmetry. Charged formation energies have Kumagai and Oba's correction, with r²SCAN's static permittivity and its slope in the strain. Their dipoles take the band edge's own slope, in place of the program's estimated offset.", "known_error": "Against measurements, and as a share of their mean size, HSE06 missed the volumes of 12 dopants in Si, Ge, GaAs and diamond by 20% on average, the pressure shifts of 16 levels in Si, Ge, GaAs and InP by 19%, and the traceless dipoles of 6 defects in Si and diamond by 26%, with every clear sign right. Most of those levels' shifts are largely the band's own. No other host was checked, and so no oxide or nitride.", "definitions": "Strain and stress are positive in tension. The conventional cell's a lies along x and its b in the plane of x and y, and tensors are listed as xx, yy, zz, yz, xz and xy. The elastic dipole is minus the formation energy's slope in the strain, with the atoms' chemical potentials fixed. The relaxation volume is that energy's slope in the pressure, where 1 Å³ is 6.24 meV/GPa. It's the crystal's change of volume at a fixed number of sites. An atom's listed neighbours are only its nearest, and may leave out bonds that are over about a tenth longer. So these volumes and the series leave out the new site that a vacancy's atom may take elsewhere, which its formation volume and enthalpy would include. A charged defect's values depend on where its electrons go, and have the Fermi level tied to the valence band's top unless they name the conduction band. Where a strain splits either edge, dipoles and slopes take its mean, while the series takes the highest valence state and the lowest conduction one. Under biaxial strain the crystal is a film on the named plane with a free face, and under uniaxial stress a bar along the named direction with free sides, both by linear elasticity. Slopes are for the printed orientation under each equivalent plane or direction. The series takes at each sign the one that lowers the energy most, as if the defect could turn. Each charge is oriented and turned by itself, so the difference of two charges' printed slopes needn't be a level's. The values hold only for the printed form and its copies under the host's symmetry. Any form on an unlike site or along an unlike bond (basal instead of along c, or the reverse) wasn't strained, though it can lie close in energy and have slopes of the other sign.", "notes": ["By the search it can also take the charge -1 and +4, at which it wasn't strained."], "host_crystal": {"space_group": "P6_3mc", "a_b_c_Å": {"HSE06": [3.073, 3.073, 10.056], "DD-r²SCAN": [3.069, 3.069, 10.048], "r²SCAN": [3.078, 3.078, 10.077]}, "volume_per_atom_Å3": {"HSE06": 10.28, "DD-r²SCAN": 10.25, "r²SCAN": 10.33}, "bulk_modulus_GPa": {"HSE06": 232, "DD-r²SCAN": 235, "r²SCAN": 227}, "elastic_constants_in_HSE06_GPa": {"C11": 528, "C12": 115, "C13": 57, "C33": 577, "C44": 171, "C66": 207}, "band_gap_eV": {"HSE06": 3.15, "DD-r²SCAN": 3.51, "r²SCAN": 2.61}, "gap_under_pressure_meV_per_GPa": {"HSE06": 2.3, "DD-r²SCAN": 3.0, "r²SCAN": 2.3, "G₀W₀": 4.4}, "dipole_to_add_per_unit_charge_for_the_conduction_band_in_HSE06_eV": [-2.6, -2.6, 6.8, 0.0, 0.0, 0.0]}, "states": [{"charge": 2, "net_spin_μB": 0, "structure_in_HSE06": {"point_group_within_0.1_Å": "m", "in_words": "One O has 3 Si at 1.83 to 1.86 Å, and lies 0.31 Å from a site of C, which in the perfect crystal has 4 neighbours at a mean 1.88 Å. A site of C, which in the perfect crystal has 4 neighbours at a mean 1.88 Å, is empty, with 1 Si at 1.38 Å and 3 Si at 1.97 to 2.03 Å from its middle. The host's other largest moves are Si by 0.73 Å.", "nearest_atoms_Å": ["O -0.76 -0.44 1.41", "Si -0.44 -0.25 -1.40", "Si 0.79 0.45 1.81", "Si -0.77 -2.26 1.79", "Si -2.34 0.47 1.79", "Si 0.75 2.27 -0.69", "Si 2.34 -0.49 -0.69", "Si 0.60 0.35 -3.44"]}, "Bader_charges_and_volumes_in_HSE06": "O -1.71 e and 13.1 Å³; the perfect host's C -2.87 e and 16.3 Å³; the perfect host's Si +2.87 e and 4.3 Å³", "elastic_dipole_eV": {"HSE06": [-12.7, -9.0, 13.8, 3.4, 5.9, -3.2], "DD-r²SCAN": [-13.0, -9.1, 14.5, 3.6, 6.2, -3.4], "r²SCAN": [-12.1, -8.1, 14.3, 3.4, 6.0, -3.4]}, "relaxation_volume_Å3": {"HSE06": -1.7, "DD-r²SCAN": -1.7, "r²SCAN": -1.3}, "relaxation_volume_with_the_Fermi_level_at_the_conduction_band_Å3": {"HSE06": -1.0, "DD-r²SCAN": -0.7, "r²SCAN": -0.6}, "slopes_of_the_formation_energy": {"meV_per_%_of_biaxial_strain": {"(0 0 1)": {"HSE06": 244, "DD-r²SCAN": 247, "r²SCAN": 227}}, "meV_per_%_of_strain_under_uniaxial_stress": {"[1 0 0], [1 1 0]": {"HSE06": 119, "DD-r²SCAN": 122, "r²SCAN": 115}, "[0 1 0]": {"HSE06": 52, "DD-r²SCAN": 51, "r²SCAN": 43}}}}, {"charge": 1, "net_spin_μB": 1, "structure_in_HSE06": {"point_group_within_0.04_Å": "m", "in_words": "One O has 3 Si at 1.84 to 1.85 Å, and lies 0.32 Å from a site of C, which in the perfect crystal has 4 neighbours at a mean 1.88 Å. A site of C, which in the perfect crystal has 4 neighbours at a mean 1.88 Å, is empty, with 1 Si at 1.20 Å and 3 Si at 1.91 to 2.00 Å from its middle. The host's other largest moves are Si by 0.79 Å. The largest moments, in μB, are 0.20 on Si, 0.19 on Si and 0.12 on Si.", "nearest_atoms_Å": ["O 0.76 -0.44 1.42", "Si 0.27 -0.16 -1.33", "Si -0.80 0.46 1.79", "Si 2.33 0.47 1.78", "Si 0.76 -2.25 1.78", "Si -2.25 -0.53 -0.73", "Si -0.67 2.21 -0.73", "Si -0.64 0.37 -3.42"]}, "Bader_charges_and_volumes_in_HSE06": "O -1.72 e and 12.9 Å³", "elastic_dipole_eV": {"HSE06": [-17.2, -7.1, 13.5, 2.8, -4.9, 8.8], "DD-r²SCAN": [-17.5, -7.1, 14.1, 2.9, -5.1, 9.0], "r²SCAN": [-16.7, -6.4, 13.9, 2.8, -4.9, 8.9]}, "relaxation_volume_Å3": {"HSE06": -2.4, "DD-r²SCAN": -2.3, "r²SCAN": -2.1}, "relaxation_volume_with_the_Fermi_level_at_the_conduction_band_Å3": {"HSE06": -2.1, "DD-r²SCAN": -1.8, "r²SCAN": -1.7}, "slopes_of_the_formation_energy": {"meV_per_%_of_biaxial_strain": {"(0 0 1)": {"HSE06": 270, "DD-r²SCAN": 272, "r²SCAN": 256}}, "meV_per_%_of_strain_under_uniaxial_stress": {"[1 0 0], [0 1 0]": {"HSE06": 168, "DD-r²SCAN": 171, "r²SCAN": 164}, "[1 1 0]": {"HSE06": -16, "DD-r²SCAN": -17, "r²SCAN": -20}}}}, {"charge": 0, "net_spin_μB": 0, "structure_in_HSE06": {"point_group_within_0.1_Å": "m", "in_words": "One O has 3 Si at 1.84 Å, and lies 0.32 Å from a site of C, which in the perfect crystal has 4 neighbours at a mean 1.88 Å. One Si lies between the sites, with 2 C at 2.14 Å and 3 Si at 2.30 to 2.42 Å. A site of Si, which in the perfect crystal has 4 neighbours at a mean 1.89 Å, is empty, with 2 C at 1.81 Å and 1 O at 2.21 Å from its middle. A site of C, which in the perfect crystal has 4 neighbours at a mean 1.88 Å, is empty, with 3 Si at 1.86 to 1.97 Å from its middle.", "nearest_atoms_Å": ["Si -0.10 0.06 -0.76", "O 0.54 -0.31 1.94", "C 1.96 0.61 -0.93", "C 0.45 -2.01 -0.93", "Si 2.10 0.60 2.29", "Si 0.53 -2.12 2.29", "Si -1.03 0.59 2.30", "Si -2.42 -0.43 -0.25", "Si -0.83 2.31 -0.25", "Si -0.90 0.52 -2.87"]}, "elastic_dipole_eV": {"HSE06": [-17.9, -4.1, 14.1, 2.7, -4.7, 12.0], "DD-r²SCAN": [-17.9, -3.7, 14.8, 2.8, -4.8, 12.3], "r²SCAN": [-17.1, -3.2, 14.5, 2.7, -4.7, 12.0]}, "relaxation_volume_Å3": {"HSE06": -1.7, "DD-r²SCAN": -1.5, "r²SCAN": -1.3}, "slopes_of_the_formation_energy": {"meV_per_%_of_biaxial_strain": {"(0 0 1)": {"HSE06": 248, "DD-r²SCAN": 243, "r²SCAN": 229}}, "meV_per_%_of_strain_under_uniaxial_stress": {"[1 0 0], [0 1 0]": {"HSE06": 182, "DD-r²SCAN": 183, "r²SCAN": 175}, "[1 1 0]": {"HSE06": -69, "DD-r²SCAN": -74, "r²SCAN": -75}}}}], "levels": [{"transition": "(+2/+1)", "above_the_valence_band_eV": {"HSE06": 1.34, "DD-r²SCAN": 1.4, "r²SCAN": 0.92}, "growth_of_its_distance_from_the_valence_band_meV_per_GPa": {"HSE06": -4, "DD-r²SCAN": -4, "r²SCAN": -5}, "growth_of_its_distance_from_the_conduction_band_meV_per_GPa": {"HSE06": 7, "DD-r²SCAN": 7, "r²SCAN": 7}}, {"transition": "(+1/0)", "above_the_valence_band_eV": {"HSE06": 1.77, "DD-r²SCAN": 1.93, "r²SCAN": 1.4}, "growth_of_its_distance_from_the_valence_band_meV_per_GPa": {"HSE06": 4, "DD-r²SCAN": 5, "r²SCAN": 5}, "growth_of_its_distance_from_the_conduction_band_meV_per_GPa": {"HSE06": -2, "DD-r²SCAN": -2, "r²SCAN": -3}}], "agreement_of_the_methods": "Each of the defect's volumes and slopes has 3 methods. Of the 17 that aren't close to zero, they agree on every sign, and their range is a median 14% of the largest size. They agree on the order of the charges' volumes.", "series_in_HSE06": {"hydrostatic_pressure": {"volume_change_%": [-1.5, 0.0, 1.5], "pressure_GPa": [3.6, 0.0, -3.38], "band_gap_eV": [3.153, 3.146, 3.138], "charge_+2": {"change_in_formation_energy_meV": [-43, 0, 31], "the_same_at_the_conduction_band_meV": [-29, 0, 15], "mean_distance_from_O_to_its_3_nearest_Si_Å": [1.839, 1.847, 1.856], "mean_distance_from_an_empty_site_of_C_to_its_neighbours_Å": [1.82, 1.838, 1.856]}, "charge_+1": {"change_in_formation_energy_meV": [-58, 0, 47], "the_same_at_the_conduction_band_meV": [-52, 0, 39], "mean_distance_from_O_to_its_3_nearest_Si_Å": [1.835, 1.844, 1.852], "mean_distance_from_an_empty_site_of_C_to_its_neighbours_Å": [1.738, 1.752, 1.766]}, "charge_0": {"change_in_formation_energy_meV": [-45, 0, 32], "mean_distance_from_O_to_its_3_nearest_Si_Å": [1.833, 1.841, 1.85], "mean_distance_from_an_empty_site_of_C_to_its_neighbours_less_any_that_has_left_its_site_Å": [1.885, 1.901, 1.917]}, "(+2/+1)_above_the_valence_band_eV": [1.326, 1.342, 1.357], "(+1/0)_above_the_valence_band_eV": [1.783, 1.769, 1.754]}, "biaxial_strain_on_(0 0 1)": {"strain_%": [-2.0, -1.0, 0.0, 1.0, 2.0], "stress_GPa": [-13.7, -6.58, 0.0, 6.06, 11.62], "volume_change_per_unit_strain": 1.8, "band_gap_eV": [2.986, 3.073, 3.146, 3.145, 3.042], "rise_of_the_valence_top_beyond_its_mean_slope_meV": [13, 3, 0, 64, 161], "charge_+2": {"change_in_formation_energy_meV": [-561, -262, 0, 342, 699], "the_same_at_the_conduction_band_meV": [-881, -408, 0, 340, 491], "mean_distance_from_O_to_its_3_nearest_Si_Å": [1.814, 1.83, 1.847, 1.866, 1.885], "mean_distance_from_an_empty_site_of_C_to_its_neighbours_Å": [1.789, 1.813, 1.838, 1.865, 1.893]}, "charge_+1": {"change_in_formation_energy_meV": [-608, -287, 0, 312, 616], "the_same_at_the_conduction_band_meV": [-769, -360, 0, 311, 512], "mean_distance_from_O_to_its_3_nearest_Si_Å": [1.811, 1.827, 1.844, 1.861, 1.879], "mean_distance_from_an_empty_site_of_C_to_its_neighbours_Å": [1.717, 1.734, 1.752, 1.772, 1.793]}, "charge_0": {"change_in_formation_energy_meV": [-567, -265, 0, 230, 423], "mean_distance_from_O_to_its_3_nearest_Si_Å": [1.809, 1.825, 1.841, 1.859, 1.876], "mean_distance_from_an_empty_site_of_C_to_its_neighbours_less_any_that_has_left_its_site_Å": [1.871, 1.886, 1.901, 1.917, 1.935]}, "(+2/+1)_above_the_valence_band_eV": [1.294, 1.316, 1.342, 1.312, 1.259], "(+1/0)_above_the_valence_band_eV": [1.811, 1.79, 1.769, 1.686, 1.575]}, "uniaxial_stress_along_[1 0 0]_unless_another_is_named": {"strain_%": [-1.0, 0.0, 1.0], "stress_GPa": [-5.12, 0.0, 4.87], "volume_change_per_unit_strain": 0.71, "band_gap_eV": [3.04, 3.146, 3.069], "rise_of_the_valence_top_beyond_its_mean_slope_meV": [55, 0, 50], "charge_+2": {"direction": ["[1 0 0]", null, "[0 1 0]"], "change_in_formation_energy_meV": [-21, 0, 137], "the_same_at_the_conduction_band_meV": [-233, 0, -17], "mean_distance_from_O_to_its_3_nearest_Si_Å": [1.84, 1.847, 1.854], "mean_distance_from_an_empty_site_of_C_to_its_neighbours_Å": [1.829, 1.838, 1.85]}, "charge_+1": {"direction": ["[1 0 0]", null, "[1 1 0]"], "change_in_formation_energy_meV": [-130, 0, 26], "the_same_at_the_conduction_band_meV": [-236, 0, -51], "mean_distance_from_O_to_its_3_nearest_Si_Å": [1.837, 1.844, 1.851], "mean_distance_from_an_empty_site_of_C_to_its_neighbours_Å": [1.747, 1.752, 1.761]}, "charge_0": {"direction": ["[1 0 0]", null, "[1 1 0]"], "change_in_formation_energy_meV": [-195, 0, -73], "mean_distance_from_O_to_its_3_nearest_Si_Å": [1.835, 1.841, 1.848], "mean_distance_from_an_empty_site_of_C_to_its_neighbours_less_any_that_has_left_its_site_Å": [1.897, 1.901, 1.912]}, "(+2/+1)_above_the_valence_band_eV": [1.233, 1.342, 1.231], "(+1/0)_above_the_valence_band_eV": [1.703, 1.769, 1.669]}}, "run_times": ["HSE06 relaxation and search for lower states of the perfect supercell, in the DFT code (400 atoms): 40 s on one H200.", "HSE06 relaxation and search for lower states, in the DFT code, 3 runs (399 atoms): 45 to 47 s each on one H200.", "HSE06 relaxations and searches for lower states under strain of the perfect supercell, in the DFT code, 3 runs (400 atoms): 72 to 78 s each on one H200.", "HSE06 relaxations and searches for lower states under strain of the perfect supercell, in the DFT code, 2 runs (400 atoms): 73 to 140 s each on one H100.", "HSE06 relaxations and searches for lower states under strain, in the DFT code, 3 runs (399 atoms): 261 to 300 s each on one H200.", "DD-r²SCAN relaxation and search for lower states of the perfect supercell, in the DFT code (400 atoms): 55 s on one H200.", "DD-r²SCAN relaxation and search for lower states, in the DFT code, 3 runs (399 atoms): 67 to 79 s each on one H200.", "r²SCAN relaxation and search for lower states of the perfect supercell, in the DFT code (400 atoms): 135 s on 16 vCPUs (AMD EPYC).", "r²SCAN relaxation and search for lower states, in the DFT code, 3 runs (399 atoms): 179 to 347 s each on 16 vCPUs (AMD EPYC)."]}